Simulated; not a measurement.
{"formula": "YMgInGe2", "space_group": "P3m1", "property": "plasma frequency and Fermi velocity", "method": {"name": "r²SCAN", "program": "The DFT code and BoltzTraP2 26.3.1", "known_error": "In our tests on 28 metals, its plasma frequencies missed the measured ones by 13% in the median and were mostly too high, most of all in the magnets Fe and FeSn, at 1.7 and 2.6 times the measured."}, "notes": ["BoltzTraP2 interpolated the bands from 4130 irreducible k-points. The sums over the Fermi surface are at 300 K, without spin–orbit coupling. The plasma frequency is Drude's, unscreened. All electrons are taken to have one mean free path λ, which isn't calculated. Correlations that make electrons heavier are left out."], "caution": "Some of these results are doubtful; see the notes after them.", "structure": {"cell": {"a": 4.373, "c": 7.048}, "sites": [["Y", "1a", 0, 0, 0], ["Mg", "1b", "1/3", "2/3", 0.3481], ["In", "1c", "2/3", "1/3", 0.6197], ["Ge", "1b", "1/3", "2/3", 0.7635], ["Ge", "1c", "2/3", "1/3", 0.2262]], "relaxed_in": "r²SCAN", "starting_structure": "a guess, made by putting other elements into another crystal's structure, and relaxing or resizing it with learned potentials"}, "values": {"plasma_frequency_eV": 1.33, "rms_fermi_velocity_1e5_m_per_s": 4.12, "resistivity_times_mean_free_path_1e-16_ohm_m2": 126, "lowest_plasma_frequency_eV": 1.25, "highest_plasma_frequency_eV": 1.48, "resistivity_times_mean_free_path_along_best_axis_1e-16_ohm_m2": 111, "resistivity_times_mean_free_path_along_worst_axis_1e-16_ohm_m2": 134}, "ground_state": {"method": "r²SCAN", "program": "dft", "energy_above_hull_meV_per_atom": 0, "magnetic_order": "none"}, "notes_on_the_results": {"notes": ["The plasma frequency is 1.25 eV in the ab plane and 1.48 along c, with a root mean square of 1.33. On their own k-mesh, these sums have 0.094 states per eV and atom at the Fermi level.", "The resistivity times λ is 134 × 10⁻¹⁶ Ω m² in the ab plane and 111 along c, with a harmonic mean of 126.", "In this method it has few carriers, whose number rests on a slight overlap of the bands, so these figures are only rough."]}, "run_times": {"this_property": ["r²SCAN single point with band energies, 6 runs (5 atoms, 450 k-points): from 15 s (bands at 82 k-points) to 35 s (bands at 320 k-points) on 4 vCPUs (AMD EPYC), summing to 2.7 min.", "r²SCAN single point with band energies, 4 runs (5 atoms, 450 k-points): from 17 s (bands at 523 k-points) to 30 s (bands at 2,065 k-points) on 16 vCPUs (AMD EPYC), summing to 93 s.", "BoltzTraP2, band interpolation and Boltzmann transport, 4 runs (5 atoms, 4 bands): from 4 s (82 irreducible k-points) to 14 s (1,476 irreducible k-points) on 4 vCPUs (AMD EPYC), summing to 28 s.", "BoltzTraP2, band interpolation and Boltzmann transport (5 atoms, 4 bands, 4,130 irreducible k-points): 66 s on 32 vCPUs (AMD EPYC).", "Together these used 73 vCPU-minutes."]}}